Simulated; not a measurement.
{"reaction": "Si(CH3)3(NHSi(CH3)3) + cyclo[OSiH2OSiH2OSiH2OSiH2] → Si(CH3)3(NHSiH2OSiH2OSiH2OSiH2OSi(CH3)3)", "site": "cyclo[OSiH2OSiH2OSiH2OSiH2] stands for a siloxane ring of four Si. The surface is silica.", "what": "Exchange, which opens the ring. It breaks Si–N and Si–O, and makes Si–O and Si–N.", "about": "In area-selective deposition, unwanted growth often starts at a few sites or flaws of the surface that should stay bare. This is one first reaction at such a site, of a precursor, a fragment of one, an inhibitor, a co-reactant or a by-product. The second reactant is a small molecule that stands for one site of a surface, and its other groups only cap the bonds that would go on into the solid. It's free in the gas, so it lacks the solid's stiffness, crowding and neighbouring sites, and a cap that bends round and binds can set a value or a trend. Each molecule is taken as a monomer, though some dimerise, as many of Al's do. The entropies and rates are those of two free molecules, so they don't give a chance of sticking to a surface. The reaction was listed by rule, so the same pair may react faster in another way, and its molecules may never have been made. A complex may be held by a cap, and needn't be the lowest. Formulas show which atoms were joined at the start, and no multiple bonds.", "method": {"program": "PySCF 2.15.1, in Gaussian basis sets with density fitting. Elements beyond Kr have scalar-relativistic core potentials, and lighter ones no relativity.", "search": "The learned potential OrbMol-v2 searched each molecule's shapes, conformers and spins. It sought the path from random guesses with the bonds half made, and by drawing the free molecules together, and followed each saddle down on both sides. Isomers of one complex are taken to interconvert freely.", "structures": "The lowest few forms of each molecule and the lowest path's saddles were relaxed in ωB97X-D3(BJ), in def2-TZVP with def2-SVP on C and H. So were that path's intermediates, and the reactants' complex and the deepest one where the potential binds them by over 34 kJ/mol, in one whole spin. That functional also gave the harmonic vibrations (by finite differences), the dipoles, the Mayer bond orders and the Hirshfeld charges, whose free atoms are spherical, spin-restricted Hartree–Fock ones.", "energies": "Single points on those structures in def2-TZVPD, with no counterpoise correction. ωB97M-V is the main method, and each molecule has the spin that is lowest in it. Open shells are unrestricted, and so is a singlet saddle, pair's complex or molecule with a partly filled d shell, where ωB97X-D3(BJ) finds that lower. Those states were tested for stability only in that functional, from which the others start. The d⁰ molecules of Cr, Ru and Os were tested too, unless a doubt says otherwise, but are taken as open shells only where all four functionals prefer that by 8 kJ/mol or more, since exact exchange favours it. Other singlet molecules are restricted and untested. r²SCAN has no exact exchange, and usually puts barriers too low. Spin–orbit coupling is left out, but for the levels of free O, OH and halogen atoms, which are from separate first-order PBE0 runs in our DFT code.", "thermal_terms": "Ideal gases at 1 bar, of rigid rotors with unscaled harmonic vibrations, each in one conformer. The entropy of modes under about 100 cm⁻¹ is damped by Grimme's formula. All the methods share these terms.", "rates": "Transition-state theory from the free reactants over each saddle, with Eckart's tunnelling. That is in series with their meeting, as hard spheres 5 Å across, and with the products' parting, by detailed balance with such a meeting (or for a single product, with its falling apart at kT/h). They're forward rates, in the limit of high pressure, with any complex in a steady state. An error of 10 kJ/mol changes one eightfold at 300 °C. The shared entropies' error can be tenfold too, and isn't in the spread."}, "known_errors": ["Against measurements on small molecules, ωB97M-V missed three of our five marks. Its reaction enthalpies are off by 7 kJ/mol on average (8%) in 27 cases with no transition metal, which passed, and by 20 (24%) in 14 with one, which missed. Its 16 rates of abstraction are off threefold on average, which passed. Its 12 other rates are off twentyfold, and their changes between like cases by 106%, which missed. The worst are its only two of transition metals: Ti(NMe2)4 with NH3 is ten million times too slow, for no known reason, and Fe(CO)4 with H2, which changes spin, 20,000 times too fast. Its 20 activation energies are off by 7 kJ/mol (42%), which missed. In that order CCSD(T), which lacks that Ti case, is off by 6%, 16%, elevenfold, eightfold and 21%. Four more cases have no calculated rate. Nearly all the rates are of silanes and germanes, and none is of Mo, W, Ru, Rh or Ir, nor of an exchange between centres, a silylation, an addition to an oxo or a transfer of O.", "In 47 random cases with a rate, most of them small, a separate search from other random starts gave one over ten times higher in 1 (2%), by 300,000 times, and over ten times lower in 2.", "DFT refines only the potential's lowest saddle for a stage, unless that fails. ", "No site's model was checked against a measurement on a surface. So a small difference between two sites may be chance."], "molecules": {"Si(CH3)3(NHSi(CH3)3)": {"spin": "singlet", "reacting_bonds": ["Si–N 1.73 Å, order 1.08"], "charges_e": ["Si +0.42"], "dipole_D": 0.46, "symmetry_number": 2}, "cyclo[OSiH2OSiH2OSiH2OSiH2]": {"spin": "singlet", "reacting_bonds": ["Si–O 1.63 Å, order 1.12"], "charges_e": ["Si +0.50"], "dipole_D": 0.0, "symmetry_number": 4}, "Si(CH3)3(NHSiH2OSiH2OSiH2OSiH2OSi(CH3)3)": {"spin": "singlet", "reacting_bonds": ["Si–O 1.67 Å, order 0.99", "Si–N 1.70 Å, order 1.15"], "charges_e": ["Si +0.46", "Si +0.44"], "dipole_D": 2.26, "symmetry_number": 1}}, "the_parted_bond_in_the_product": "Si–N 3.93 Å, order 0.00", "reaction_enthalpy_at_298_K_kJ_mol": {"ωB97M-V": -40.3, "PW6B95-D3(BJ)": -42.0, "PBE0-D3(BJ)": -46.2, "r²SCAN-D4": -41.0, "range": "5.9 kJ/mol, 14% of their mean size", "signs": "agree"}, "of_which_zero_point_kJ_mol": 4.0, "reaction_entropy_at_298_K_J_mol_K": -171.6, "ωB97M-V_reaction_free_energy_at_1_bar_kJ_mol": {"100 °C": 25.2, "200 °C": 44.5, "300 °C": 63.8, "400 °C": 83.2}, "paths": [{"whole_spin": "singlet", "tries": 176, "path": "The lowest found. A lower one may exist.", "stages": [{"saddle_between": "the reactants' complex and the product, by descents on the potential, whose saddle is like this one", "imaginary_mode_cm-1": "112i", "enthalpy_over_the_free_reactants_at_298_K_kJ_mol": {"ωB97M-V": 110.3, "PW6B95-D3(BJ)": 102.8, "PBE0-D3(BJ)": 107.3, "r²SCAN-D4": 115.5, "range": "12.7 kJ/mol, 12% of their mean size", "signs": "agree"}, "of_which_zero_point_kJ_mol": 12.8, "entropy_at_298_K_J_mol_K": -236.0, "parting": ["Si–N 2.04 Å, order 0.60", "Si–O 2.11 Å, order 0.40"], "forming": ["Si–O 1.86 Å, order 0.61", "Si–N 1.80 Å, order 0.88"], "charge_on_the_first_reactants_atoms_e": 0.17, "structure_Å": "C 0.00 0.00 0.00; H -0.81 0.01 0.75; H -0.18 0.82 -0.71; H 0.94 0.23 0.52; Si 0.24 -1.68 -0.80; C 1.85 -1.44 -1.81; H 2.14 -2.37 -2.33; H 2.68 -1.18 -1.14; H 1.78 -0.64 -2.57; C 0.97 -2.88 0.47; H 1.05 -3.90 0.06; H 1.99 -2.56 0.76; H 0.37 -2.95 1.40; N -0.70 -1.79 -2.61; H -0.01 -1.95 -3.34; Si -1.66 -0.37 -3.17; C -0.46 0.99 -3.60; H 0.14 1.33 -2.75; H -1.02 1.85 -4.00; H 0.23 0.66 -4.39; C -2.56 -0.89 -4.72; H -1.87 -1.27 -5.49; H -3.31 -1.67 -4.52; H -3.09 -0.02 -5.14; C -2.91 0.11 -1.88; H -3.50 0.96 -2.27; H -2.46 0.43 -0.93; H -3.60 -0.71 -1.67; O -1.46 -2.40 -0.51; Si -2.38 -2.69 0.79; H -1.87 -1.92 1.95; H -3.78 -2.31 0.48; O -2.41 -4.28 1.17; Si -1.49 -5.56 1.60; H -2.40 -6.60 2.13; H -0.49 -5.16 2.61; O -0.70 -6.15 0.30; Si -0.84 -6.08 -1.33; H -2.13 -6.68 -1.74; H 0.31 -6.80 -1.90; O -0.79 -4.53 -1.83; Si -1.68 -3.29 -2.42; H -3.12 -3.18 -2.08; H -1.76 -3.68 -3.87"}]}], "rates": {"°C": [100, 200, 300, 400], "log10_rate_constant_cm3_per_molecule_and_s": {"ωB97M-V": [-34.2, -30.7, -28.4, -26.7], "PW6B95-D3(BJ)": [-33.1, -29.9, -27.7, -26.2], "PBE0-D3(BJ)": [-33.7, -30.4, -28.1, -26.5], "r²SCAN-D4": [-34.9, -31.3, -28.9, -27.1], "range": [1.8, 1.4, 1.2, 0.9]}, "ωB97M-V_log10_chance_per_collision": [-24.5, -21.1, -18.9, -17.2], "ωB97M-V_limited_at_300_°C_by": "a saddle", "ωB97M-V_tunnelling_factor_at_the_highest_saddle": [1.0, 1.0, 1.0, 1.0]}, "run_times": ["search over shapes, conformers and spins, with the learned potential OrbMol-v2, 2 runs (28 to 44 atoms): 100 to 616 s each on 16 vCPUs (AMD EPYC).", "ωB97X-D3(BJ) relaxations and vibrations, and single points in four functionals, in PySCF (28 atoms): 2,268 s on 8 vCPUs (AMD EPYC).", "search over shapes, conformers and spins, with the learned potential OrbMol-v2 (16 atoms): 26 s on 4 vCPUs (Intel Xeon).", "ωB97X-D3(BJ) relaxations and vibrations, and single points in four functionals, in PySCF (16 atoms): 630 s on 16 vCPUs (AMD EPYC).", "ωB97X-D3(BJ) relaxations and vibrations, and single points in four functionals, in PySCF (44 atoms): 11,564 s on 32 vCPUs (AMD EPYC).", "search for a reaction's path, with the learned potential OrbMol-v2 (44 atoms): 3,113 s on 16 vCPUs (AMD EPYC).", "ωB97X-D3(BJ) saddle search and vibrations, and single points in four functionals, in PySCF (44 atoms): 11,595 s on 32 vCPUs (AMD EPYC).", "search for a reaction's path, with the learned potential OrbMol-v2 (44 atoms): 2,037 s on 32 vCPUs (AMD EPYC)."]}